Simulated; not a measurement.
{"material": "Pm-3m FeNi₃(111) on R-3m GeSb₂Te₄(0001)", "family": "metals on semiconductors and insulators", "design": {"substrate": "GeSb2Te4", "film": "FeNi3", "fit": 1}, "method": "One abrupt interface between two stoichiometric slabs in vacuum, at 0 K, with the film strained to the substrate. Indices are on the axes of each space group's standard setting. Each crystal was relaxed beforehand in r²SCAN+rVV10 in VASP. The learned potential PET-MAD ranked its faces and endings, and with D3 chose the arrangement, and but for magnetic metals and some other magnets set the film's thinning and inner displacements and each slab's far face, which DFT holds as they are. r²SCAN+rVV10 in our DFT code (PAW, 480 eV, dipole correction) relaxed up to 6 Å on each side of the interface, and the same atoms of each slab alone, for up to three pairs of endings. The values are those of the pair with the highest work of separation less the cost of its two cuts, which is the potential's less what the bare slabs gain in DFT. Band edges are those of the unstrained bulk crystals in HSE06, plus any spin–orbit shift, lined up by the atoms' potentials in each slab's middle, and followed to the interface along any field there. The spin–orbit shifts of GeSb₂Te₄ are HSE06's own, on that build. They're how far the whole zone's edges move, against the mean potential, when the coupling is turned on.", "check_against_measurements": {"summary": "The barriers were compared with published measurements on 249 pairs, whatever face was measured and with a pair's two barriers related by its measured gap, and were 0.45 eV off for electrons and 0.53 for holes (root mean square), with the largest misses on wide gaps. Their differences between two substrates under one metal beat predicting none, though for electrons only narrowly without the gaps of over 5 eV, but those between two metals on one substrate didn't: they were 0.44 eV off against 0.38, though 70% of those measured at 0.2 eV or more had the right sign. The works were compared with those of 62 pairs, mostly from liquid drops on ceramics or glass and then raised by 28% (the median by which the solid metals' calculated surface energies exceed their liquids' measured surface tensions), and were 0.76 J/m² too high on average, most of all on nitrides, SiC and diamond, and their differences were worse than predicting none (1.04 against 0.54 J/m²). The dipole is unchecked. Where two metals' barriers were calculated to differ by 0.65 eV or more, the measured difference was typically a third of that, so a ranking of metals is the calculation's, and may not hold in real contacts. The 25 electron barriers that were calculated at 0.6 eV or less, with 1.5 eV or more for holes, were 0.5 eV too low on average. About a fifth of the library was added after this comparison: most of its magnets, ordered alloys and semimetals, every crystal of over 24 atoms, and those with Pr, Nd or a noble gas. Eleven electron barriers with those metals, seven of them Cr's, were then 0.77 eV off, or 0.43 without Cr on BN, which was 2.2 eV too low. Three more were stopped unfinished.", "properties": {"electron barrier": {"bar": "missed, with an error in a change of substrate of 0.63 eV, against a bar of 0.40 and 1.31 for predicting no change", "least_change_taken_as_resolved": "0.65 eV"}, "hole barrier": {"bar": "missed, with an error in a change of substrate of 0.80 eV, against a bar of 0.40 and 1.71 for predicting no change", "least_change_taken_as_resolved": "0.8 eV"}}, "failed": {"a barrier's change between two metals on one substrate": "an error of 0.44 eV, against a bar of 0.40 and 0.38 for predicting no change", "work of separation": "an error in a change of 1.04 J/m², against a bar of 0.45 and 0.54 for predicting no change"}}, "known_limit": "Against measurements of liquid metals on crystals with a gap, this method's works of separation did worse than predicting no change. They are those of ideal, clean faces, and can be many times the measured ones, above all on diamond, SiC and nitrides. Our DFT code often warns that a k-mesh, which is shifted off Γ, lacks the crystal's symmetry. For 107 bulk crystals with that warning, the HSE06 gaps were within 0.1 eV of VASP's. Its effect on the slabs is untested.", "warnings": ["GeSb₂Te₄ is a small ordered cell, which stands for a crystal whose mixed atoms are usually disordered. Its gap and band edges may differ from a random one's by a few tenths of an eV.", "Nothing tests how far the two crystals would react in time, or whether this interface could be grown. Other faces, endings or oxygen contents can give very different values."], "caution": "Some of these results are doubtful; see the notes after them.", "substrate": {"formula": "GeSb2Te4", "space_group": "R-3m", "lattice_lengths_A": [4.26, 4.26, 41.25], "face": "(0001)", "cells_in_the_ending": 1, "outer_planes_before_relaxing": "Te, Sb at 1.7 Å", "on_the_relaxed_bare_face": "each element's outermost atom lies at a depth of 0.0 Å for Te, 1.7 Å for Sb and 5.4 Å for Ge", "hse06_gap_eV": 0.12, "r2scan_rvv10_gap_without_spin_orbit_coupling_eV": 0.31, "spin_orbit_coupling_included": true, "bare_ionisation_energy_eV": 4.61, "bare_electron_affinity_eV": 4.48}, "film": {"formula": "FeNi3", "space_group": "Pm-3m", "lattice_lengths_A": [3.505, 3.505, 3.505], "face": "(111)", "cells_in_the_ending": 1, "outer_planes_before_relaxing": "FeNi₃, FeNi₃ at 2.0 Å", "on_the_relaxed_bare_face": "each element's outermost atom lies at a depth of 0.0 Å for Fe and 0.0 Å for Ni", "note": "The lattice lengths are the unstrained crystal's, and the bare levels the strained film's.", "bare_work_function_eV": 5.16}, "fit": "3 cells of FeNi₃(111) on 4 of GeSb₂Te₄(0001), with [11-2] along [1-210], in 62.9 Å² and 128 atoms; the film is strained by −0.8% and −0.8% in the plane and +0.8% along its normal", "values": {"electron_barrier_eV": null, "hole_barrier_eV": null, "work_of_separation_J_per_m2": 1.47, "shortest_distance_across_A": 2.57, "interface_dipole_eV": null}, "standard_errors": {"electron_barrier_eV": null, "hole_barrier_eV": null, "interface_dipole_eV": null}, "definitions": {"electron_barrier_eV": "The substrate's conduction edge less the Fermi level.", "hole_barrier_eV": "The Fermi level less the substrate's valence edge.", "work_of_separation_J_per_m2": "The energy to part the interface into two relaxed slabs, with the film still strained.", "shortest_distance_across_A": "The shortest distance between an atom of the substrate and one of the film.", "interface_dipole_eV": "How far joining raises the film's levels against the substrate's, from where a common vacuum level puts them.", "standard_errors": "Rough allowances for tied endings, a field in a slab, charge in r²SCAN's bands or a semimetal's gap on the k-mesh. They aren't statistical, and leave out the method's own error."}, "search": ["the learned potential PET-MAD, with D3's dispersion, relaxed 32 placings, and has a work of separation of 1.67 J/m² for this one", "GeSb₂Te₄ ends, before relaxing and in one cell of its face, in Te, Sb at 1.7 Å", "FeNi₃ ends, before relaxing and in one cell of its face, in FeNi₃, FeNi₃ at 2.0 Å", "the potential has no spin, and was given Cr in place of Fe", "in the search, ferromagnetic FeNi₃ kept its bulk's structure throughout"], "other_endings": [], "bonding": "shortest distance across 2.57 Å (Ni–Te, the film's atom first); contacts within 1.17 times their covalent radii and 0.7 Å of both atoms' shortest: Ni–Te 14.3 per nm² at 2.57–2.62 Å, Fe–Te 4.8 per nm² at 2.70 Å", "structure": {"cell_A": [[8.52, 0.0, 0.0], [-4.26, 7.378, 0.0], [0.0, 0.0, 50.4]], "symbols": "Te Sb Te Ge Te Sb Te Te Sb Te Ge Te Sb Te Te Sb Te Ge Te Sb Te Te Sb Te Ge Te Sb Te Te Sb Te Ge Te Sb Te Te Sb Te Ge Te Sb Te Te Sb Te Ge Te Sb Te Te Sb Te Ge Te Sb Te Fe Ni Ni Ni Fe Ni Ni Ni Fe Ni Ni Ni Fe Ni Ni Ni Fe Ni Ni Ni Fe Ni Ni Ni Fe Ni Ni Ni Fe Ni Ni Ni Fe Ni Ni Ni Fe Ni Ni Ni Fe Ni Ni Ni Fe Ni Ni Ni Fe Ni Ni Ni Fe Ni Ni Ni Fe Ni Ni Ni Fe Ni Ni Ni Fe Ni Ni Ni Fe Ni Ni Ni", "substrate_atoms": 56, "positions_from_the_learned_potential_A": [[0.0, 2.46, 6.7], [2.14, 1.23, 8.4], [0.0, 0.0, 10.41], [-0.0, 2.46, 12.07], [2.13, 1.23, 13.75], [2.13, 3.69, 15.76], [-0.0, 2.46, 17.46], [2.13, 1.23, 20.42], [0.0, 0.0, 22.12], [0.0, 2.46, 24.13], [2.13, 1.23, 25.82], [2.15, 3.68, 27.52], [-0.01, 2.41, 29.41], [2.12, 1.23, 31.36], [-2.13, 6.15, 6.7], [0.01, 4.92, 8.4], [-2.13, 3.69, 10.41], [-2.13, 6.15, 12.07], [-0.0, 4.92, 13.75], [-0.0, 7.38, 15.76], [-2.13, 6.15, 17.46], [-0.0, 4.92, 20.42], [-2.13, 3.69, 22.12], [-2.13, 6.15, 24.13], [-0.0, 4.92, 25.82], [-0.02, 7.36, 27.52], [-2.09, 6.16, 29.41], [-0.01, 4.94, 31.3], [4.26, 2.46, 6.7], [6.4, 1.23, 8.4], [4.26, 0.0, 10.41], [4.26, 2.46, 12.07], [6.39, 1.23, 13.75], [6.39, 3.69, 15.76], [4.26, 2.46, 17.46], [6.39, 1.23, 20.42], [4.26, 0.0, 22.12], [4.26, 2.46, 24.13], [6.39, 1.23, 25.82], [6.38, 3.69, 27.53], [4.22, 2.49, 29.41], [6.4, 1.22, 31.3], [2.13, 6.15, 6.7], [4.27, 4.92, 8.4], [2.13, 3.69, 10.41], [2.13, 6.15, 12.07], [4.26, 4.92, 13.75], [4.26, 7.38, 15.76], [2.13, 6.15, 17.46], [4.26, 4.92, 20.42], [2.13, 3.69, 22.12], [2.13, 6.15, 24.13], [4.26, 4.92, 25.82], [-0.0, 0.03, 27.52], [2.13, 6.14, 29.5], [4.24, 4.9, 31.3], [4.97, 1.22, 43.7], [2.84, 4.91, 43.7], [2.84, 7.37, 43.7], [0.71, 6.14, 43.7], [2.13, 6.14, 41.66], [4.26, 2.45, 41.66], [0.0, 7.37, 41.66], [6.39, 1.22, 41.66], [7.81, 1.22, 39.62], [1.42, 7.37, 39.62], [5.68, 2.45, 39.62], [3.55, 6.14, 39.62], [4.97, 1.22, 37.58], [2.84, 4.91, 37.58], [2.84, 7.37, 37.58], [0.71, 6.14, 37.58], [2.13, 6.14, 35.54], [4.26, 2.45, 35.54], [0.0, 7.37, 35.54], [6.39, 1.22, 35.54], [7.81, 1.22, 33.5], [1.42, 7.37, 33.5], [1.42, 4.91, 33.5], [3.55, 6.14, 33.5], [0.71, 3.68, 43.7], [-1.42, 7.37, 43.7], [2.84, 2.45, 43.7], [0.71, 1.22, 43.7], [2.13, 1.22, 41.66], [0.0, 4.91, 41.66], [0.0, 2.45, 41.66], [2.13, 3.68, 41.66], [3.55, 3.68, 39.62], [1.42, 2.45, 39.62], [1.42, 4.91, 39.62], [3.55, 1.22, 39.62], [0.71, 3.68, 37.58], [-1.42, 7.37, 37.58], [2.84, 2.45, 37.58], [0.71, 1.22, 37.58], [2.13, 1.22, 35.54], [0.0, 4.91, 35.54], [0.0, 2.45, 35.54], [2.13, 3.68, 35.54], [3.55, 3.68, 33.5], [1.42, 2.45, 33.5], [-2.84, 7.37, 33.5], [3.55, 1.22, 33.5], [4.97, 6.14, 43.7], [7.1, 2.45, 43.7], [-1.42, 4.91, 43.7], [4.97, 3.68, 43.7], [6.39, 3.68, 41.66], [4.26, 7.37, 41.66], [4.26, 4.91, 41.66], [-2.13, 6.14, 41.66], [-0.71, 6.14, 39.62], [5.68, 4.91, 39.62], [-2.84, 7.37, 39.62], [-0.71, 3.68, 39.62], [4.97, 6.14, 37.58], [7.1, 2.45, 37.58], [-1.42, 4.91, 37.58], [4.97, 3.68, 37.58], [6.39, 3.68, 35.54], [4.26, 7.37, 35.54], [4.26, 4.91, 35.54], [-2.13, 6.14, 35.54], [-0.71, 6.14, 33.5], [5.68, 4.91, 33.5], [5.68, 2.45, 33.5], [-0.71, 3.68, 33.5]], "relaxed_positions_A": [[0.0, 2.46, 6.7], [2.14, 1.23, 8.4], [0.0, 0.0, 10.41], [0.0, 2.46, 12.07], [2.13, 1.23, 13.75], [2.13, 3.69, 15.76], [0.0, 2.46, 17.46], [2.13, 1.23, 20.42], [0.0, 0.0, 22.12], [0.0, 2.46, 24.13], [2.13, 1.23, 25.82], [2.12, 3.68, 27.49], [-0.02, 2.41, 29.47], [2.15, 1.22, 31.39], [-2.13, 6.15, 6.7], [0.01, 4.92, 8.4], [-2.13, 3.69, 10.41], [-2.13, 6.15, 12.07], [0.0, 4.92, 13.75], [0.0, 7.38, 15.76], [-2.13, 6.15, 17.46], [0.0, 4.92, 20.42], [-2.13, 3.69, 22.12], [-2.13, 6.15, 24.13], [0.0, 4.92, 25.82], [0.01, 7.39, 27.5], [-2.09, 6.18, 29.45], [0.07, 4.84, 31.3], [4.26, 2.46, 6.7], [6.4, 1.23, 8.4], [4.26, 0.0, 10.41], [4.26, 2.46, 12.07], [6.39, 1.23, 13.75], [6.39, 3.69, 15.76], [4.26, 2.46, 17.46], [6.39, 1.23, 20.42], [4.26, 0.0, 22.12], [4.26, 2.46, 24.13], [6.39, 1.23, 25.82], [6.4, 3.68, 27.52], [4.2, 2.51, 29.45], [6.3, 1.21, 31.3], [2.13, 6.15, 6.7], [4.27, 4.92, 8.4], [2.13, 3.69, 10.41], [2.13, 6.15, 12.07], [4.26, 4.92, 13.75], [4.26, 7.38, 15.76], [2.13, 6.15, 17.46], [4.26, 4.92, 20.42], [2.13, 3.69, 22.12], [2.13, 6.15, 24.13], [4.26, 4.92, 25.82], [0.02, -0.02, 27.5], [2.13, 6.15, 29.5], [4.31, 5.0, 31.3], [4.97, 1.22, 43.67], [2.84, 4.9, 43.67], [2.84, 7.36, 43.67], [0.71, 6.13, 43.67], [2.13, 6.13, 41.63], [4.26, 2.45, 41.63], [-0.0, 7.36, 41.63], [6.39, 1.22, 41.63], [7.81, 1.22, 39.59], [1.42, 7.36, 39.59], [5.68, 2.45, 39.59], [3.55, 6.13, 39.59], [4.97, 1.22, 37.57], [2.84, 4.91, 37.56], [2.84, 7.37, 37.56], [0.71, 6.14, 37.56], [2.13, 6.14, 35.49], [4.27, 2.46, 35.54], [0.01, 7.37, 35.54], [6.39, 1.22, 35.55], [7.83, 1.23, 33.53], [1.42, 7.38, 33.52], [1.42, 4.91, 33.52], [3.56, 6.14, 33.52], [0.71, 3.68, 43.67], [-1.42, 7.36, 43.67], [2.84, 2.45, 43.67], [0.71, 1.22, 43.67], [2.13, 1.22, 41.63], [-0.0, 4.9, 41.63], [-0.0, 2.45, 41.63], [2.13, 3.68, 41.63], [3.55, 3.68, 39.59], [1.42, 2.45, 39.59], [1.42, 4.9, 39.59], [3.55, 1.22, 39.59], [0.71, 3.68, 37.57], [-1.42, 7.37, 37.56], [2.84, 2.45, 37.56], [0.71, 1.22, 37.56], [2.13, 1.23, 35.51], [0.0, 4.92, 35.55], [0.0, 2.46, 35.54], [2.13, 3.69, 35.54], [3.55, 3.68, 33.52], [1.42, 2.46, 33.53], [-2.84, 7.37, 33.52], [3.56, 1.22, 33.53], [4.97, 6.13, 43.67], [7.1, 2.45, 43.67], [-1.42, 4.9, 43.67], [4.97, 3.68, 43.67], [6.39, 3.68, 41.63], [4.26, 7.36, 41.63], [4.26, 4.9, 41.63], [-2.13, 6.13, 41.63], [-0.71, 6.13, 39.59], [5.68, 4.9, 39.59], [-2.84, 7.36, 39.59], [-0.71, 3.68, 39.59], [4.97, 6.14, 37.57], [7.1, 2.45, 37.56], [-1.42, 4.91, 37.56], [4.97, 3.68, 37.56], [6.39, 3.68, 35.5], [4.26, 7.37, 35.54], [4.26, 4.92, 35.55], [-2.13, 6.14, 35.54], [-0.71, 6.15, 33.52], [5.68, 4.91, 33.53], [5.69, 2.45, 33.52], [-0.71, 3.69, 33.52]], "largest_force_eV_per_A": 0.075}, "notes_on_the_results": {"warnings": ["Spin–orbit coupling may close or invert GeSb₂Te₄'s gap, so its edges may be out by a few tenths of an eV.", "The comparison with measurements had no search of the whole zone, and took every spin–orbit shift from r²SCAN, so it doesn't test how the edges of GeSb₂Te₄ are found here."], "why_null": "Values of electron_barrier_eV, hole_barrier_eV and interface_dipole_eV that aren't known to be sound are left out."}, "run_times": ["structure search with the learned potential PET-MAD and D3 (128 atoms): 123 s on 16 vCPUs (AMD EPYC).", "r²SCAN+rVV10 potentials and edges of a bulk crystal in our DFT code (7 atoms): 18 s on 16 vCPUs (Intel Xeon).", "HSE06 band edges of a bulk crystal in our DFT code (7 atoms): 31 s on 16 vCPUs (AMD EPYC).", "r²SCAN+rVV10 relaxation of a slab in our DFT code, 3 runs (56 to 128 atoms): 43 to 682 s each on 16 vCPUs (AMD EPYC, Intel Xeon).", "r²SCAN+rVV10 single point of a slab in our DFT code (128 atoms): 463 s on 60 vCPUs (Intel Xeon).", "r²SCAN+rVV10 single point of a slab in our DFT code, 2 runs (56 to 72 atoms): 46 to 211 s each on 16 vCPUs (AMD EPYC).", "HSE06 band edges of GeSb₂Te₄, at listed points and over the zone, in our DFT code (7 atoms): 35 s on 16 vCPUs (Intel Xeon).", "HSE06 band edges of GeSb₂Te₄ over the zone, without and with spin–orbit coupling, each started from r²SCAN, in our DFT code (7 atoms): 131 s on 16 vCPUs (Intel Xeon)."]}